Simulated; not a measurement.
{"material": "Fd-3m Ca₂Nb₂O₇(110) on F-43m ZnS(110)", "family": "junctions of semiconductors and insulators", "design": {"substrate": "ZnS", "film": "Ca2Nb2O7", "fit": 1}, "method": "One abrupt interface between two stoichiometric slabs in vacuum, at 0 K, with the film strained to the substrate. Indices are on the axes of each space group's standard setting. Each crystal was relaxed beforehand in r²SCAN+rVV10 in VASP. The learned potential PET-MAD ranked its faces and endings, and with D3 chose the arrangement, and but for magnetic metals and some other magnets set the film's thinning and inner displacements and each slab's far face, which DFT holds as they are. r²SCAN+rVV10 in our DFT code (PAW, 480 eV, dipole correction) relaxed up to 6 Å on each side of the interface, and the same atoms of each slab alone, for up to three pairs of endings. The values are those of the pair with the highest work of separation less the cost of its two cuts, which is the potential's less what the bare slabs gain in DFT. Band edges are those of the unstrained bulk crystals in HSE06, plus any spin–orbit shift from r²SCAN in VASP, lined up by the atoms' potentials in each slab's middle, and followed to the interface along any field there.", "check_against_measurements": {"summary": "The valence offsets were compared with published measurements on 103 pairs, whatever face was measured, and the conduction offsets on 40, many of them derived from measured gaps. They were 0.91 and 0.93 eV off (root mean square). Half of the valence offsets were within 0.38 eV, but 19 missed by over 1 eV, and the worst by 3.9 eV. Sorted afterwards, those with a face that is said to be made neutral by a partly filled plane, or with a warning of a field, did no better than predicting no change, and those with a gap of over 6 eV were about 1.2 eV off. The work and the dipole are unchecked. About a fifth of the library was added after this comparison: most of its magnets, ordered alloys and semimetals, every crystal of over 24 atoms, and those with Pr, Nd or a noble gas.", "properties": {"valence offset": {"bar": "missed, with a mean error in a change of 0.92 eV, against a bar of 0.35 and 1.76 for predicting no change", "least_change_taken_as_resolved": "0.95 eV"}, "conduction offset": {"bar": "missed, with a mean error in a change of 0.70 eV, against a bar of 0.35 and 1.42 for predicting no change", "least_change_taken_as_resolved": "0.95 eV"}}}, "known_limit": "Our DFT code often warns that a k-mesh, which is shifted off Γ, lacks the crystal's symmetry. For 107 bulk crystals with that warning, the HSE06 gaps were within 0.1 eV of VASP's. Its effect on the slabs is untested.", "warnings": ["Nothing tests how far the two crystals would react in time, or whether this interface could be grown. Other faces, endings or oxygen contents can give very different values."], "caution": "Some of these results are doubtful; see the notes after them.", "substrate": {"formula": "ZnS", "space_group": "F-43m", "lattice_lengths_A": [5.37, 5.37, 5.37], "face": "(110)", "cells_in_the_ending": 1, "outer_planes_before_relaxing": "ZnS, ZnS at 1.9 Å", "on_the_relaxed_bare_face": "each element's outermost atom lies at a depth of 0.0 Å for S and 0.6 Å for Zn", "hse06_gap_eV": 3.4, "r2scan_rvv10_gap_without_spin_orbit_coupling_eV": 2.7, "spin_orbit_coupling_included": true, "bare_ionisation_energy_eV": 6.79, "bare_electron_affinity_eV": 3.39}, "film": {"formula": "Ca2Nb2O7", "space_group": "Fd-3m", "lattice_lengths_A": [10.415, 10.415, 10.415], "face": "(110)", "cells_in_the_ending": 1, "outer_planes_before_relaxing": "O₂, CaNb at 0.4 Å, O₂ at 0.8 Å, Ca₂Nb₂O₆ at 2.3 Å (the cut goes through a plane of O₄, and leaves it partly filled, with O₂)", "on_the_relaxed_bare_face": "each element's outermost atom lies at a depth of 0.0 Å for O, 0.8 Å for Nb and 0.9 Å for Ca", "note": "The lattice lengths are the unstrained crystal's, and the bare levels the strained film's.", "hse06_gap_eV": 2.93, "r2scan_rvv10_gap_without_spin_orbit_coupling_eV": 2.0, "spin_orbit_coupling_included": true, "bare_ionisation_energy_eV": 6.32, "bare_electron_affinity_eV": 3.39}, "fit": "1 cell of Ca₂Nb₂O₇(110) on 4 of ZnS(110), with [1-10] along [1-10], in 81.6 Å² and 190 atoms; the film is strained by +3.1% and +3.1% in the plane and −1.6% along its normal", "values": {"valence_offset_eV": -0.34, "conduction_offset_eV": -0.82, "work_of_separation_J_per_m2": 0.7, "shortest_distance_across_A": 2.02, "interface_dipole_eV": -0.82, "alignment": "staggered (type II), with the lower conduction edge in Ca₂Nb₂O₇ and the higher valence edge in ZnS"}, "standard_errors": {}, "definitions": {"valence_offset_eV": "The film's valence edge less the substrate's.", "conduction_offset_eV": "The film's conduction edge less the substrate's.", "work_of_separation_J_per_m2": "The energy to part the interface into two relaxed slabs, with the film still strained.", "shortest_distance_across_A": "The shortest distance between an atom of the substrate and one of the film.", "interface_dipole_eV": "How far joining raises the film's levels against the substrate's, from where a common vacuum level puts them."}, "search": ["the learned potential PET-MAD, with D3's dispersion, relaxed 32 placings, and has a work of separation of 0.71 J/m² for this one", "ZnS ends, before relaxing and in one cell of its face, in ZnS, ZnS at 1.9 Å", "Ca₂Nb₂O₇ ends, before relaxing and in one cell of its face, in O₂, CaNb at 0.4 Å, O₂ at 0.8 Å, Ca₂Nb₂O₆ at 2.3 Å (the cut goes through a plane of O₄, and leaves it partly filled, with O₂)"], "other_endings": [], "bonding": "shortest distance across 2.02 Å (O–Zn, the film's atom first); contacts within 1.17 times their covalent radii and 0.7 Å of both atoms' shortest: O–Zn 2.5 per nm² at 2.02 Å, Nb–S 1.2 per nm² at 2.69 Å, Ca–S 1.2 per nm² at 2.86 Å", "structure": {"cell_A": [[7.595, 0.0, 0.0], [0.0, 10.741, 0.0], [0.0, 0.0, 51.2]], "symbols": "Zn S Zn S Zn S Zn S Zn S Zn S Zn S Zn S Zn S Zn S Zn S Zn S Zn S Zn S Zn S Zn S Zn S Zn S Zn S Zn S Zn S Zn S Zn S Zn S Zn S Zn S Zn S Zn S Zn S Zn S Zn S Zn S Zn S Zn S Zn S Zn S Zn S Zn S Zn S Zn S O O Ca Nb O O Ca Ca Nb Nb O O O O O O O O O O Ca Ca Nb Nb O O O O Ca Ca Nb Nb O O O O O O O O O O Ca Ca Nb Nb O O O O Ca Ca Nb Nb O O O O O O O O O O Ca Ca Nb Nb O O O O Ca Ca Nb Nb O O O O O O O O O O Ca Ca Nb Nb O O O O Ca Ca Nb Nb O O O O O O O O Ca Nb O O", "substrate_atoms": 80, "positions_from_the_learned_potential_A": [[1.9, 3.07, 7.2], [3.8, 4.12, 6.63], [0.0, 10.74, 8.57], [1.9, 1.34, 8.67], [1.9, 2.7, 10.58], [0.0, 4.05, 10.53], [3.8, 5.37, 12.45], [1.9, 1.34, 12.45], [1.9, 2.69, 14.35], [3.8, 4.03, 14.35], [0.0, 0.0, 16.25], [1.9, 1.34, 16.25], [1.9, 2.69, 18.15], [0.0, 4.03, 18.15], [0.02, 10.71, 20.04], [1.9, 1.35, 20.05], [1.9, 2.78, 21.91], [7.59, 4.09, 21.92], [0.0, 0.34, 23.33], [1.89, 1.43, 23.83], [1.9, 8.44, 7.2], [3.8, 9.49, 6.63], [0.0, 5.37, 8.57], [1.9, 6.71, 8.67], [1.9, 8.07, 10.58], [0.0, 9.42, 10.53], [3.8, 10.74, 12.45], [1.9, 6.71, 12.45], [1.9, 8.06, 14.35], [3.8, 9.4, 14.35], [0.0, 5.37, 16.25], [1.9, 6.71, 16.25], [1.9, 8.06, 18.15], [0.0, 9.4, 18.15], [0.01, 5.41, 20.03], [1.9, 6.76, 20.08], [1.91, 7.88, 22.19], [0.03, 9.33, 21.94], [7.51, 5.49, 23.83], [1.91, 6.62, 24.09], [5.69, 3.07, 7.2], [7.59, 4.12, 6.63], [3.8, 10.74, 8.57], [5.7, 1.34, 8.67], [5.7, 2.7, 10.58], [3.8, 4.05, 10.53], [0.0, 5.37, 12.45], [5.7, 1.34, 12.45], [5.7, 2.69, 14.35], [0.0, 4.03, 14.35], [3.8, 0.0, 16.25], [5.7, 1.34, 16.25], [5.7, 2.69, 18.15], [3.8, 4.03, 18.15], [3.78, 10.71, 20.05], [5.7, 1.31, 20.02], [5.7, 2.8, 21.81], [3.8, 4.09, 21.92], [3.78, 0.35, 23.33], [5.69, 1.47, 23.73], [5.69, 8.44, 7.2], [7.59, 9.49, 6.63], [3.8, 5.37, 8.57], [5.7, 6.71, 8.67], [5.7, 8.07, 10.58], [3.8, 9.42, 10.53], [0.0, 10.74, 12.45], [5.7, 6.71, 12.45], [5.7, 8.06, 14.35], [0.0, 9.4, 14.35], [3.8, 5.37, 16.25], [5.7, 6.71, 16.25], [5.7, 8.06, 18.15], [3.8, 9.4, 18.15], [3.79, 5.41, 20.03], [5.7, 6.74, 20.05], [5.7, 7.97, 22.07], [3.78, 9.33, 21.94], [3.91, 5.49, 23.84], [5.71, 6.88, 24.03], [4.22, 4.17, 44.54], [7.21, 4.17, 44.57], [1.93, 3.3, 43.87], [5.72, 3.32, 43.99], [7.12, 1.68, 43.66], [4.32, 1.67, 43.66], [0.06, 6.11, 42.14], [3.77, 6.11, 42.14], [7.53, 0.84, 42.05], [3.9, 0.84, 42.06], [1.92, 4.64, 42.21], [5.71, 7.07, 41.95], [5.72, 0.04, 41.98], [1.92, 1.29, 42.3], [5.73, 3.94, 42.2], [1.92, 7.73, 42.2], [7.23, 2.08, 40.71], [0.5, 9.98, 41.05], [3.34, 9.98, 41.05], [4.2, 2.08, 40.71], [5.72, 8.74, 40.49], [1.92, 3.47, 40.29], [5.72, 3.55, 40.31], [1.92, 8.65, 40.64], [4.25, 4.71, 40.01], [3.37, 7.36, 39.98], [0.47, 7.36, 39.98], [7.18, 4.71, 40.0], [3.82, 0.73, 38.58], [0.02, 0.73, 38.59], [3.82, 6.11, 38.58], [0.02, 6.11, 38.58], [5.72, 10.16, 38.58], [1.92, 2.05, 38.58], [1.92, 5.41, 38.58], [5.72, 6.81, 38.59], [1.92, 9.52, 38.59], [5.72, 2.69, 38.58], [3.35, 7.45, 37.19], [4.29, 4.76, 37.2], [7.15, 4.76, 37.2], [0.49, 7.45, 37.2], [1.92, 3.42, 36.77], [5.72, 8.79, 36.77], [1.92, 8.79, 36.77], [5.72, 3.42, 36.78], [0.49, 10.13, 36.35], [7.15, 2.08, 36.35], [4.29, 2.08, 36.35], [3.35, 10.13, 36.35], [0.02, 6.1, 34.96], [3.82, 6.1, 34.96], [0.02, 0.74, 34.96], [3.82, 0.74, 34.96], [1.92, 4.79, 34.96], [5.72, 7.42, 34.96], [5.72, 0.04, 34.96], [1.92, 1.44, 34.96], [5.72, 4.15, 34.96], [1.92, 8.06, 34.96], [7.15, 2.08, 33.57], [0.49, 10.13, 33.57], [3.35, 10.13, 33.57], [4.29, 2.08, 33.57], [5.72, 8.79, 33.15], [1.92, 3.42, 33.15], [5.72, 3.42, 33.15], [1.92, 8.79, 33.15], [4.29, 4.76, 32.73], [3.35, 7.45, 32.73], [0.49, 7.45, 32.73], [7.15, 4.76, 32.73], [3.76, 0.61, 31.47], [0.03, 0.66, 31.48], [3.97, 6.21, 31.4], [0.21, 6.1, 31.4], [5.71, 10.11, 31.33], [1.92, 1.97, 31.42], [1.92, 5.31, 31.38], [5.73, 6.81, 31.4], [1.93, 9.38, 31.32], [5.74, 2.71, 31.33], [3.36, 7.35, 29.96], [4.27, 4.74, 29.93], [7.17, 4.75, 29.93], [0.45, 7.35, 29.96], [1.97, 3.4, 29.68], [5.8, 8.71, 29.42], [1.91, 8.6, 29.28], [5.73, 3.59, 29.63], [0.47, 9.92, 28.91], [7.27, 2.06, 29.32], [4.19, 2.05, 29.33], [3.31, 9.95, 28.91], [0.09, 6.07, 27.78], [3.75, 6.1, 27.81], [0.04, 0.86, 27.99], [4.0, 0.79, 28.01], [1.94, 4.57, 27.74], [5.73, 7.0, 28.01], [5.73, 0.02, 28.0], [1.91, 1.29, 27.78], [5.73, 3.78, 27.69], [1.92, 7.68, 27.72], [7.15, 1.67, 26.39], [4.2, 1.71, 26.4], [2.08, 3.12, 26.14], [5.73, 3.15, 25.87], [4.24, 4.11, 25.26], [7.17, 4.13, 25.25]], "relaxed_positions_A": [[1.9, 3.07, 7.2], [3.8, 4.12, 6.63], [0.0, 10.74, 8.57], [1.9, 1.34, 8.67], [1.9, 2.7, 10.58], [0.0, 4.05, 10.53], [3.8, 5.37, 12.45], [1.9, 1.34, 12.45], [1.9, 2.69, 14.35], [3.8, 4.03, 14.35], [0.0, 0.0, 16.25], [1.9, 1.34, 16.25], [1.9, 2.69, 18.15], [0.0, 4.03, 18.15], [0.02, 10.71, 20.04], [1.9, 1.35, 20.06], [1.9, 2.78, 21.91], [7.59, 4.09, 21.92], [0.0, 0.33, 23.36], [1.89, 1.43, 23.86], [1.9, 8.44, 7.2], [3.8, 9.49, 6.63], [0.0, 5.37, 8.57], [1.9, 6.71, 8.67], [1.9, 8.07, 10.58], [0.0, 9.42, 10.53], [3.8, 10.74, 12.45], [1.9, 6.71, 12.45], [1.9, 8.06, 14.35], [3.8, 9.4, 14.35], [0.0, 5.37, 16.25], [1.9, 6.71, 16.25], [1.9, 8.06, 18.15], [0.0, 9.4, 18.15], [0.01, 5.41, 20.02], [1.9, 6.76, 20.09], [1.9, 7.9, 22.17], [0.02, 9.34, 21.94], [7.51, 5.5, 23.81], [1.91, 6.64, 24.09], [5.69, 3.07, 7.2], [7.59, 4.12, 6.63], [3.8, 10.74, 8.57], [5.7, 1.34, 8.67], [5.7, 2.7, 10.58], [3.8, 4.05, 10.53], [0.0, 5.37, 12.45], [5.7, 1.34, 12.45], [5.7, 2.69, 14.35], [0.0, 4.03, 14.35], [3.8, 0.0, 16.25], [5.7, 1.34, 16.25], [5.7, 2.69, 18.15], [3.8, 4.03, 18.15], [3.78, 10.71, 20.04], [5.7, 1.31, 20.03], [5.69, 2.8, 21.82], [3.8, 4.09, 21.92], [3.77, 0.34, 23.36], [5.69, 1.47, 23.76], [5.69, 8.44, 7.2], [7.59, 9.49, 6.63], [3.8, 5.37, 8.57], [5.7, 6.71, 8.67], [5.7, 8.07, 10.58], [3.8, 9.42, 10.53], [0.0, 10.74, 12.45], [5.7, 6.71, 12.45], [5.7, 8.06, 14.35], [0.0, 9.4, 14.35], [3.8, 5.37, 16.25], [5.7, 6.71, 16.25], [5.7, 8.06, 18.15], [3.8, 9.4, 18.15], [3.79, 5.41, 20.02], [5.7, 6.74, 20.06], [5.7, 7.98, 22.05], [3.78, 9.34, 21.95], [3.9, 5.5, 23.82], [5.7, 6.88, 24.02], [4.22, 4.17, 44.56], [7.21, 4.17, 44.58], [1.93, 3.29, 43.88], [5.72, 3.31, 44.01], [7.11, 1.67, 43.68], [4.31, 1.67, 43.68], [0.06, 6.1, 42.15], [3.77, 6.1, 42.16], [7.52, 0.83, 42.07], [3.9, 0.83, 42.07], [1.92, 4.63, 42.23], [5.71, 7.06, 41.97], [5.71, 0.03, 41.99], [1.92, 1.28, 42.32], [5.73, 3.93, 42.22], [1.92, 7.73, 42.22], [7.23, 2.07, 40.73], [0.49, 9.97, 41.07], [3.34, 9.97, 41.07], [4.2, 2.08, 40.73], [5.72, 8.74, 40.51], [1.92, 3.47, 40.3], [5.72, 3.55, 40.33], [1.92, 8.65, 40.65], [4.25, 4.7, 40.03], [3.36, 7.36, 39.99], [0.47, 7.36, 39.99], [7.18, 4.71, 40.02], [3.82, 0.73, 38.6], [0.02, 0.73, 38.6], [3.82, 6.1, 38.6], [0.02, 6.1, 38.6], [5.72, 10.15, 38.6], [1.92, 2.05, 38.6], [1.92, 5.4, 38.6], [5.72, 6.8, 38.6], [1.92, 9.51, 38.6], [5.71, 2.68, 38.6], [3.35, 7.44, 37.21], [4.29, 4.75, 37.21], [7.15, 4.76, 37.21], [0.49, 7.44, 37.21], [1.92, 3.41, 36.79], [5.72, 8.78, 36.79], [1.92, 8.79, 36.79], [5.72, 3.41, 36.79], [0.49, 10.12, 36.37], [7.15, 2.07, 36.37], [4.29, 2.07, 36.37], [3.35, 10.13, 36.36], [0.02, 6.1, 34.98], [3.82, 6.1, 34.98], [0.02, 0.73, 34.98], [3.82, 0.73, 34.98], [1.92, 4.78, 34.98], [5.72, 7.42, 34.98], [5.72, 0.03, 34.98], [1.92, 1.43, 34.98], [5.72, 4.14, 34.98], [1.92, 8.05, 34.98], [7.15, 2.07, 33.59], [0.49, 10.13, 33.59], [3.35, 10.13, 33.59], [4.29, 2.07, 33.59], [5.72, 8.79, 33.17], [1.92, 3.41, 33.17], [5.72, 3.41, 33.17], [1.92, 8.78, 33.17], [4.29, 4.75, 32.74], [3.35, 7.44, 32.75], [0.49, 7.44, 32.74], [7.15, 4.76, 32.74], [3.76, 0.6, 31.47], [0.02, 0.66, 31.48], [3.96, 6.21, 31.41], [0.2, 6.09, 31.41], [5.71, 10.11, 31.35], [1.92, 1.97, 31.44], [1.92, 5.32, 31.39], [5.73, 6.8, 31.41], [1.92, 9.38, 31.35], [5.74, 2.72, 31.35], [3.35, 7.34, 29.98], [4.27, 4.74, 29.95], [7.17, 4.75, 29.94], [0.46, 7.35, 29.98], [1.97, 3.38, 29.68], [5.8, 8.71, 29.43], [1.91, 8.61, 29.28], [5.72, 3.59, 29.62], [0.48, 9.92, 28.93], [7.26, 2.06, 29.33], [4.2, 2.05, 29.35], [3.32, 9.94, 28.92], [0.08, 6.06, 27.79], [3.76, 6.1, 27.82], [0.04, 0.86, 28.0], [3.99, 0.79, 28.02], [1.95, 4.57, 27.76], [5.73, 7.0, 28.04], [5.73, 0.04, 28.03], [1.92, 1.3, 27.81], [5.72, 3.77, 27.69], [1.91, 7.69, 27.73], [7.15, 1.69, 26.41], [4.2, 1.72, 26.42], [2.07, 3.13, 26.15], [5.73, 3.16, 25.85], [4.24, 4.13, 25.27], [7.16, 4.14, 25.26]], "largest_force_eV_per_A": 0.01}, "notes_on_the_results": {"warnings": ["In the slab of Ca₂Nb₂O₇, the elements' potentials have shifted from the bulk's by amounts that differ by 0.32 eV, and their mean places its edges.", "Ca₂Nb₂O₇'s bare levels, and so the dipole, are those of its partly filled plane, and may be far from a real surface's. So may the line-up, where the crystals hardly bond."]}, "run_times": ["structure search with the learned potential PET-MAD and D3 (190 atoms): 480 s on 16 vCPUs (AMD EPYC).", "r²SCAN+rVV10 potentials and edges of a bulk crystal in our DFT code, 2 runs (2 to 22 atoms): 4 to 12 s each on 16 vCPUs (AMD EPYC).", "HSE06 band edges of a bulk crystal in our DFT code (2 atoms): 9 s on 16 vCPUs (Intel Xeon).", "HSE06 band edges of a bulk crystal in our DFT code (22 atoms): 11 s on 60 vCPUs (AMD EPYC).", "r²SCAN+rVV10 relaxation of a slab in our DFT code, 3 runs (80 to 190 atoms): 36 to 941 s each on 16 vCPUs (Intel Xeon).", "r²SCAN+rVV10 single point of a slab in our DFT code, 3 runs (80 to 190 atoms): 35 to 289 s each on 16 vCPUs (AMD EPYC, Intel Xeon)."]}